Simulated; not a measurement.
{"formula": "Fr2K5O2Cl3", "space_group": "I4/mmm", "property": "Bader charges", "method": {"name": "r²SCAN+rVV10, with Bader's analysis of the density", "program": "our DFT code", "known_error": "In our tests on over 100 crystals, our DFT code's and VASP's mean charges of an element differed by 0.01 e in the median, and by about 0.3 e at most, in perchlorates, where our DFT code's match a calculation with all the electrons."}, "notes": ["A Bader charge is not an oxidation state: in a salt it's usually smaller, and in an alloy it also counts how the atoms share the space.", "Our own script averages the atoms' charges, and gives any maximum of the density on a bond between two like atoms of a non-metal or metalloid to those atoms.", "The values leave out spin–orbit coupling.", "The remaining notes are on the crystal's structure and ground state.", "Nearly all the compounds of Fr from which the hull is built are copies of like elements' compounds, so a missing competing phase is likelier than usual.", "The gap in r²SCAN+rVV10 is typically 20 to 30% too narrow, by our tests."], "values": {"mean_charges_e": {"Fr": 0.8, "K": 0.8, "O": -1.5, "Cl": -0.87}, "mean_basin_volumes_Å3": {"Fr": 46.1, "K": 21.4, "O": 19.2, "Cl": 39.8}}, "structure": {"cell": {"a": 5.131, "c": 27.412}, "sites": [["Fr", "4e", 0, 0, 0.194], ["K", "2a", 0, 0, 0], ["K", "8g", 0, 0.5, 0.0906], ["O", "4e", 0, 0, 0.094], ["Cl", "2b", 0, 0, 0.5], ["Cl", "4e", 0, 0, 0.3336]], "relaxed_in": "r²SCAN+rVV10", "starting_structure": "a guess, made by putting other elements into another crystal's structure, with its cell estimated from like compounds, by learned potentials and a fit to DFT's volumes"}, "ground_state": {"method": "r²SCAN+rVV10", "program": "our DFT code", "energy_above_hull_meV_per_atom": 14, "magnetic_order": "none"}, "run_times": {"this_property": ["Our DFT code, r²SCAN+rVV10 single point with Bader charges (12 atoms, 100 k-points): 41 s on 4 vCPUs (Intel Xeon)."]}}